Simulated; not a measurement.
{"formula": "Nb3MoS6", "space_group": "P6_322", "property": "magnetic ground state among collinear orders", "method": {"name": "r²SCAN", "program": "dft", "known_error": "On metals with no moment on V to Ni or in an f shell in our tests, it told rightly whether a magnet has a net moment or is an antiferromagnet in 4 of 7, gave moments to 7 of 18 that have no magnetic order, and made weak magnets' moments several times too large. Its competing phases and elements may have used any of our builds. Put on one zero, their energies agreed within 0.13 meV per atom in nine of ten, but about one magnetic run in fifty ended in another state."}, "notes": ["The moments are spins alone, and a site's is that within a sphere whose radius is about 0.4 of its atom's shortest bond.", "r²SCAN can give a metal moments that are too large, or that the real one lacks, and can choose the wrong order."], "caution": "Some of these results are doubtful; see the notes after them.", "values": {"magnetic_order": "antiferromagnetic", "kind_of_order_is_decided_in_this_method": true, "net_moment_μB_per_formula_unit": 0.0, "site_moments_μB": {"Mo": [0.68, -0.68]}, "list_of_orders_from_another_structure_or_filling": [{"order": "the ground state's order (spins opposed in 2/3 of the Mo–Mo pairs at 5.79 Å and 2/3 at 6.99 Å)", "energy_meV_per_magnetic_atom": -30}, {"order": "spins opposed in 2/3 of the Mo–Mo pairs at 5.79 Å and half at 6.99 Å", "energy_meV_per_magnetic_atom": -28}, {"order": "spins opposed in 2/3 of the Mo–Mo pairs at 5.79 Å and 1/3 at 6.99 Å", "energy_meV_per_magnetic_atom": -26}, {"order": "parallel spins", "energy_meV_per_magnetic_atom": 0}]}, "structure": {"cell": {"a": 5.798, "c": 12.294}, "sites": [["Nb", "2a", 0, 0, 0], ["Nb", "4f", "1/3", "2/3", 0.5029], ["Mo", "2c", "1/3", "2/3", 0.25], ["S", "12i", 0.0036, 0.335, 0.1275]], "relaxed_in": "r²SCAN", "starting_structure": "a guess, made by putting other elements into another crystal's structure, and relaxing or resizing it with learned potentials"}, "ground_state": {"method": "r²SCAN", "program": "dft", "energy_above_hull_meV_per_atom": 24}, "notes_on_the_results": {"notes": ["By their coarse meshes of k-points, the list's energies can be several meV off.", "Spins are opposed in 2/3 of the Mo–Mo pairs at 5.80 Å and in 2/3 at 7.00 Å. The spins form alternating (110) layers, 2.9 Å apart.", "This is the lowest state found from nine collinear starts. The list's distances and energies, per Mo, are from rougher runs with fewer k-points, on the structure to which parallel spins first relaxed. With the two compared states relaxed and with the full k-points, this state lies 6.0 meV per Mo below parallel spins. The list leaves out further states, from +14.9 up.", "Parallel spins gain 28 meV per Mo on leaving the crystal's symmetry, under which the electrons share a degenerate level's orbitals equally. That comes from filling some of those orbitals rather than others, together with the distortion, and mostly from the filling if the atoms hardly move. The comparison of the orders allows for it.", "The list is from before parallel spins gained 28 meV per Mo, so its differences hold much of that gain, and aren't couplings of the spins.", "The ground state's bands, in r²SCAN, touch or overlap only slightly, and that functional can close a real gap."]}}